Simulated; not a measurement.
{"subject": "Segregation of Ag to the Σ5 (310)[001] symmetric tilt boundary of W (bcc)", "series": ["Guests at the Σ5 (310)[001] symmetric tilt boundary of W (bcc), in which the guest changes", "Ag at the grain boundaries of W (bcc), in which the boundary changes", "Ag at the Σ5 (310)[001] symmetric tilt boundary of bcc metals, in which the host changes"], "method": "Plane-wave PAW r²SCAN, at a cutoff of 420 eV, with no spin–orbit coupling, zero-point energy or entropy. The periodic cell has 130 sites and one guest for every 0.79 nm² of the boundary, 9.4 Å from its images. Its size is fixed, and its second boundary, whose atoms are held, is 13.3 Å away. The learned potential PET-MAD proposed forms at the boundary from 19 starts. r²SCAN relaxed 4 of those forms, mostly the likeliest to be lowest. The perfect crystal, in a cell of 128 sites, was searched likewise. The starts had the guest both on sites and in holes, and an atom that it replaces goes to the perfect crystal. A guest beside a vacancy wasn't tried, and a large one may lie lower there. Relaxations ran to 0.015 eV/Å, looser than the program's default, on 5 k-points with a Gaussian smearing of 0.25 eV. Each energy is a single point on 26 k-points, at a smearing of 0.15 eV, with a search for lower electronic states, extrapolated to no smearing. In those the program solves a few k-points and interpolates to the rest, which isn't its default, and the search's trials take a coarser mesh. The other cells' meshes are about as dense. The other methods are such single points on r²SCAN's lowest structures, scaled to their own volume of W: PBEsol (330 eV, lengths × 0.9952) and RPBE (330 eV, lengths × 1.0091). Neighbours are an element's atoms up to 1.25 times as far as its nearest. A segregation energy is a form's energy less that of the guest's lowest form in the perfect crystal, so a negative one means that the boundary binds it. Whether the guest would dissolve or precipitate isn't tested.", "known_errors": "In our tests on 14 cases in metals, twice the area moved the lowest segregation energy by 0.04 eV on average (6% of the mean size, and at most 0.20 eV), and the change in the work of separation by 0.05 eV on average (5% of the mean size, and at most 0.39 eV). Harder searches on other potentials found a form over 0.05 eV lower, in the bulk or at the boundary, in none of 40 random cases, and on the faces in 1 of 40.", "lab_check": "This sort missed its lab check, of segregation energies in metals. Differences between guests' enthalpies in one metal were off by 0.43 eV, or 139% of their measured size. The median of three of our higher-energy boundaries stood for a polycrystal. Ours is the lowest site's energy at 0 K, while a measurement is made hot, and averages over many sites.", "clean_boundary": {"method": "r²SCAN", "crystal": "bcc", "sigma": 5, "disorientation_deg": 36.87, "energy_J_m2": 2.387, "excess_volume_A": 0.31, "work_of_separation_J_m2": 5.77, "roomiest_hole_radius_A": 2.23, "roomiest_hole_radius_in_the_bulk_A": 1.77, "repeat_in_coincidence_cells": 1, "found_by": "A search of 2,115 trials on interatomic potentials, ranked by the learned PET-MAD, varied the grains' slide, the boundary's number of atoms and its repeat, at the crystal's composition. r²SCAN relaxed the lowest candidates, and this is the lowest of those that ended soundly, or the simplest that ties with it."}, "in_the_perfect_crystal": [{"form": "in place of W", "r²SCAN": {"site_without_the_guest": {"neighbours": "14 W at a mean 2.92 Å", "Voronoi_volume_A3": 15.9}, "guest_to_neighbours_A": {"W": [2.79, 2.79, 2.79, 2.79, 2.79, 2.79, 2.79, 2.79, 3.14, 3.14, 3.14, 3.14, 3.14, 3.14]}, "guest_Voronoi_volume_A3": 16.4, "largest_move_of_the_host_A": 0.04, "guest_Bader_charge_e": -0.5}}], "at_the_boundary": [{"form": "in place of W, 1.2 Å from the plane", "such_places_per_nm2": 12.6, "r²SCAN": {"site_without_the_guest": {"neighbours": "11 W at a mean 2.89 Å", "Voronoi_volume_A3": 16.9}, "guest_to_neighbours_A": {"W": [2.59, 2.73, 2.74, 2.75, 2.79, 2.85, 3.05, 3.08, 3.08, 3.09, 3.22]}, "guest_Voronoi_volume_A3": 17.5, "largest_move_of_the_host_A": 0.15, "guest_Bader_charge_e": -0.56, "segregation_energy_eV": -0.87}}, {"form": "in place of W, on the plane (the roomiest site)", "such_places_per_nm2": 6.3, "r²SCAN": {"site_without_the_guest": {"neighbours": "14 W at a mean 3.03 Å", "Voronoi_volume_A3": 18.0}, "guest_to_neighbours_A": {"W": [2.68, 2.68, 2.84, 2.84, 2.98, 2.98, 3.04, 3.04, 3.16, 3.17, 3.24, 3.24]}, "guest_Voronoi_volume_A3": 18.5, "largest_move_of_the_host_A": 0.07, "guest_Bader_charge_e": -0.46, "segregation_energy_eV": -0.8}}, {"form": "in place of W, 2.1 Å from the plane", "such_places_per_nm2": 12.6, "r²SCAN": {"site_without_the_guest": {"neighbours": "13 W at a mean 2.92 Å", "Voronoi_volume_A3": 16.5}, "guest_to_neighbours_A": {"W": [2.71, 2.72, 2.73, 2.8, 2.82, 2.87, 2.88, 3.04, 3.04, 3.08, 3.18, 3.19, 3.24]}, "guest_Voronoi_volume_A3": 17.1, "largest_move_of_the_host_A": 0.12, "guest_Bader_charge_e": -0.57, "segregation_energy_eV": -0.61}}, {"form": "in place of W, 3.2 Å from the plane (the tightest site)", "such_places_per_nm2": 12.6, "r²SCAN": {"site_without_the_guest": {"neighbours": "13 W at a mean 2.90 Å", "Voronoi_volume_A3": 15.9}, "guest_to_neighbours_A": {"W": [2.75, 2.75, 2.77, 2.77, 2.77, 2.78, 2.81, 2.83, 3.08, 3.11, 3.12, 3.18, 3.2, 3.38]}, "guest_Voronoi_volume_A3": 16.4, "largest_move_of_the_host_A": 0.06, "guest_Bader_charge_e": -0.52, "segregation_energy_eV": -0.01}}], "lowest_form": {"segregation_energy_eV": {"r²SCAN": -0.87, "PBEsol": -0.84, "RPBE": -0.8}, "agreement": "The methods agree on the sign. In r²SCAN, PBEsol and RPBE the boundary binds the guest. They span 0.07 eV, or 8% of the largest."}, "cohesion": {"method": "The cell is parted at the weakest cut that was found for the clean boundary (others may be as weak) by 13 Å of vacuum, with a dipole correction, and relaxed. The change in the work of separation is the guest's energy on the faces less that in its lowest form at the boundary (Rice and Wang's measure), so a positive one strengthens it and a negative one embrittles it. This is ideal brittle parting, with no plasticity, and it matters only as far as the guest gathers there. r²SCAN relaxed 3 of the potential's forms on the faces.", "lab_check": "This sort passed its lab check, of the sign of a guest's effect on cohesion in metals. Most of those measurements are loose, and the size of the change is unchecked.", "with_the_guest_in_its_lowest_form_on_or_just_under_either_face": {"form": "in place of W, 0.3 Å beyond the outermost plane of a face", "r²SCAN": {"site_without_the_guest": {"neighbours": "8 W at a mean 2.87 Å"}, "guest_off_that_site_A": 0.39, "guest_to_neighbours_A": {"W": [2.83, 2.83, 2.93, 2.93, 3.15, 3.17, 3.19, 3.34]}, "largest_move_of_the_host_A": 0.11, "guest_Bader_charge_e": -0.33, "change_in_work_function_eV": 0.05, "segregation_energy_eV": -3.24}, "change_in_work_of_separation_eV_per_guest": {"r²SCAN": -2.37, "PBEsol": -2.23, "RPBE": -2.4}, "at_this_coverage": {"r²SCAN": {"J_m2": -0.48, "percent_of_the_clean_work": -8.3}}, "agreement": "The methods agree on the sign. In r²SCAN, PBEsol and RPBE it lowers the work of separation of the boundary. They span 0.17 eV, or 7% of the largest."}, "with_the_guest_left_where_that_cut_finds_it": "the same form"}, "structure": {"about": "The lowest form at the boundary, relaxed in r²SCAN, in Å, from the guest outwards. The boundary is normal to z.", "cell": [[7.922, 5.011, 0.0], [-7.922, 5.011, 0.0], [0.0, 0.0, 26.677]], "atoms": "Ag 0.00 0.00 0.00; W -0.59 -0.01 2.52; W 1.62 1.01 -1.96; W 1.57 -2.04 -0.91; W -1.61 1.01 -1.99; W -1.61 -2.07 -0.94; W 1.32 2.16 1.30; W -1.86 2.07 1.25; W -3.08 -0.02 -0.02; W 0.00 2.94 -0.92; W 0.01 -1.01 -2.92; W 3.22 -0.02 -0.02; W -0.27 -3.01 1.20; W 2.56 0.01 2.47; W 1.04 -2.01 3.37; W 2.89 -2.99 1.22; W 0.02 1.99 -3.94; W -3.15 -1.03 -2.95; W -2.13 -2.00 3.36; W 3.17 2.98 -0.92; W -3.17 2.98 -0.92; W 3.18 -1.03 -2.95; W 0.02 -4.03 -1.93; W -3.81 -0.01 2.45; W -0.55 3.01 3.39; W 1.02 1.01 4.40; W -2.14 1.01 4.38; W 4.48 2.02 1.23; W -1.56 -0.02 -4.94; W 1.60 -0.02 -4.94; W -1.57 3.99 -2.95; W 1.60 3.99 -2.95; W 1.60 -3.02 -3.94; W -1.57 -3.03 -3.94; W -4.75 0.99 -1.93; W 4.76 0.98 -1.94; W 2.62 3.00 3.40; W -3.16 1.99 -3.94; W 3.19 1.99 -3.95; W -0.56 -1.01 5.42; W 4.20 -2.01 3.37; W -0.56 -3.99 4.40; W 2.61 -1.01 5.41; W 4.20 1.01 4.40; W 5.72 0.00 2.46; W -6.26 -0.05 0.00; W 0.02 -2.02 -5.94; W 6.41 -0.03 -0.01; W -3.73 -1.01 5.41; W -0.56 2.00 6.40; W 1.02 4.00 5.42; W -4.73 -0.01 -4.94; W -1.56 2.99 -5.95; W 1.61 2.99 -5.95; W 4.77 -0.02 -4.94; W -5.31 1.02 4.40; W 0.02 0.99 -6.95; W 0.02 5.00 -4.94; W -3.15 -2.02 -5.95; W 3.19 -2.02 -5.95; W 1.02 -3.01 6.40; W 2.61 2.00 6.40; W -6.95 0.00 2.47; W -2.15 -3.01 6.39; W 1.02 0.00 7.39; W -3.73 2.00 6.40; W -3.15 0.99 -6.95; W -2.15 0.00 7.39; W 3.19 0.99 -6.94; W 5.77 -1.01 5.41; W -1.56 -1.01 -7.94; W 1.61 -1.01 -7.94; W -1.56 -4.02 -6.95; W 4.19 0.00 7.40; W -0.57 -2.01 8.41; W 0.03 4.00 -7.94; W 1.02 3.00 8.41; W 2.60 -2.01 8.41; W -5.32 0.00 7.40; W -2.15 3.00 8.41; W -4.73 -1.01 -7.93; W -1.56 1.98 -8.95; W 1.61 1.98 -8.95; W 4.78 -1.00 -7.94; W -3.74 -2.01 8.41; W 0.03 -3.03 -8.94; W -6.32 0.99 -6.95; W -0.57 1.00 9.40; W 2.60 1.00 9.41; W 0.02 0.00 -9.96; W -3.74 1.00 9.40; W 1.02 -4.01 9.40; W -4.73 1.98 -8.95; W 4.78 1.98 -8.95; W 7.36 0.00 7.40; W -3.15 0.00 -9.96; W 3.19 0.00 -9.96; W 1.01 -1.00 10.39; W -2.16 -1.00 10.39; W 5.77 1.00 9.40; W -0.57 4.01 10.39; W -1.48 -2.01 -10.88; W 1.68 -2.01 -10.88; W 4.18 -1.00 10.39; W 0.10 3.00 -10.88; W 1.01 1.99 11.41; W -3.07 3.00 -10.88; W -5.33 -1.00 10.39; W -2.16 1.99 11.41; W -6.32 0.00 -9.96; W -0.57 -3.02 11.41; W 6.36 0.00 -9.96; W -4.65 -2.01 -10.88; W 2.59 -3.02 11.41; W 1.31 0.96 -12.11; W -1.86 0.96 -12.11; W 4.18 1.99 11.41; W -0.57 0.00 12.42; W 2.60 0.00 12.42; W -0.27 -4.05 -12.11; W 4.48 0.96 -12.11; W -3.74 0.00 12.42; W -5.03 0.96 -12.11; W 0.94 -2.01 13.34; W -2.23 -2.01 13.34; W -0.64 3.00 13.34; W 5.77 0.00 12.42; W 2.52 3.00 13.34; W 4.11 -2.01 13.34; W -6.91 0.00 12.42"}, "run_times": ["relaxations with the learned potential PET-MAD, which propose the guest's sites, 3 runs (128 to 130 atoms): 79 to 90 s each on 16 vCPUs (AMD EPYC, Intel Xeon).", "r²SCAN relaxation, 16 runs (128 to 131 atoms): 121 to 1,746 s each on 8 vCPUs (AMD EPYC, AMD EPYC 9755, Intel Xeon, Intel Xeon 6975P-C).", "r²SCAN single point, with a search for lower electronic states, in the DFT code, 7 runs (128 to 130 atoms): 279 to 1,327 s each on 16 vCPUs (AMD EPYC, AMD EPYC 9755, Intel Xeon).", "PBEsol stresses of the perfect crystal, for its lattice, in the DFT code (1 atoms): 4 s on 16 vCPUs (AMD EPYC).", "PBEsol single point, with a search for lower electronic states, in the DFT code, 4 runs (128 to 130 atoms): 85 to 354 s each on 16 vCPUs (AMD EPYC, AMD EPYC 9755, Intel Xeon).", "RPBE stresses of the perfect crystal, for its lattice, in the DFT code (1 atoms): 5 s on 16 vCPUs (AMD EPYC).", "RPBE single point, with a search for lower electronic states, in the DFT code, 4 runs (128 to 130 atoms): 82 to 341 s each on 16 vCPUs (AMD EPYC, AMD EPYC 9755, Intel Xeon).", "r²SCAN single point, with a search for lower electronic states, in the DFT code, 2 runs (130 atoms): 67 to 76 s each on one H100.", "PBEsol single point, with a search for lower electronic states, in the DFT code, 2 runs (130 atoms): 25 to 28 s each on one H100.", "RPBE single point, with a search for lower electronic states, in the DFT code, 2 runs (130 atoms): 26 to 29 s each on one H100."]}